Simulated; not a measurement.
{"series": "Thermal ALD from Ir(CH2CHCHCH2)Cp and NH3", "what_changes": "the film or its face", "about": "These values are gathered from the members' own records, and the series may have further members that aren't given here. A pair of members is compared in the methods that have both. The methods disagree on it if two put it in opposite orders, each by more than any stated margin, and it's otherwise too close to tell if one is within that margin. Signs are counted likewise. A percentage is null where the mean size is within the margin. Agreement between methods doesn't show that they're right.", "quantities": [{"quantity": "the lowest temperature at which the film grows, limited or not, in K", "methods_and_checks": ["Our own mean-field simulations of thermal ALD on one face of the film, every 25 °C from 50 to 650 °C, with rate constants from plane-wave DFT: rev-vdW-DF2's structures and vibrations, and each functional's single points. Doses are 10 Pa of the precursor for 2 s and 100 Pa of each co-reactant for 10 s. optB88-vdW is close kin to rev-vdW-DF2, and RPBE has no dispersion, which can give a molecule a false barrier to landing. The model has only the film's own surface and buries free carbon only where a quantity says so, so it can miss the decomposition that ends a real window. It assumes that by-products never return, so that an uphill cycle can run, that a dose of Si or B limits itself, and that just one layer of a compound film can react in a cycle, and mixes freely. It also assumes that H and a co-reactant's own species don't crowd the precursor's, though in DFT's layers they do. Many windows rest on that, so a note gives rev-vdW-DF2's value with shared crowding where it differs. Each cycle has its own list of steps, whose choice can change a carbon-bearing precursor's growth hundreds of times, and decide whether there is any. A full layer can jam, since a step's products need their whole size in it, which can give a false lack of growth. Growth can be very sensitive to those sizes: making one residue 7% smaller cut one cycle's a hundredfold, and giving fragments that differ only in H their own sizes, in place of one, moved some onsets by over 200 K, in several functionals alike. Growth counts as the film's where it's near its composition, the precursor doesn't go on depositing with its residues, and no one foreign solid stays favoured, with over one atom a nm² of its foreign elements on the face, through all the doses (in unlimited growth, the precursor's) of the last cycle, or of most of the last ones where they swing. One usually is after some dose, so a real film may be impure. Growth doesn't count as self-limited where a longer dose of the precursor, or of a co-reactant with Al or Zn, was found to raise the deposit steeply, to several layers. All four functionals put every checked deposition from a halide, a carbonyl or RuO4 too far uphill, by about half of its enthalpy's mean size, so a lack of growth, or etching, may be false even where they agree. This model missed our pass mark against published processes (70% of each outcome right, and temperatures within 50 K, better than guessing their median and 75% in order). So did an earlier version, whose cases guided its changes. It ran at its own doses, on flat faces, and is fitted to no case, but wasn't built blind to any. Growth counted, self-limited or not, at any temperature that the paper tried, unless one foreign solid stayed favoured. The figures are rev-vdW-DF2's. Its new cases are too few for a pass. Of 6 processes that grew the metal, it grew it in 3, but all of those are just old cases with one more dose. In 6 that grew an oxide or a nitride, it grew no metal, but nothing else either. For 7 precursors, its temperatures of decomposition were a mean 219 K from the published ones (42% of the absolute temperature; +162 K with its sign), or 120 K (23%; +40 K) if their carbon can become graphite, against 85 K for guessing their median. Many of the published ones are only upper bounds, and one is disputed. On the old cases, which are no test of the changes, it grew the metal in 19 of the 24 that did (RPBE in 4, and rev-vdW-DF2 in 2 if every adsorbate crowds every other), and wrongly in 3 of the 11 that didn't. It was off by 78 K (16%; +58 K) in 18 lowest reported temperatures of growth, against 47 K for guessing, and by 267 K (50%; +255 K) in 8 of decomposition, or 126 K (24%; +37 K) with graphite, against 86 K. Temperatures outside 50 to 650 °C count as those ends, and without graphite 9 of the 15 precursors didn't decompose below 650 °C. Most of the processes that grew the metal burn the ligands of Ru, Rh or Ir, and none confirms the model's growth from a chloride, or of a silicide or an aluminide. The model also missed our pass mark on published processes for Co, Cu, Ni, Pt, W and four nitrides, with no silicide or aluminide among them. They were listed beforehand, but the model was then changed after runs on closely related cycles, and a few weren't calculated. In rev-vdW-DF2 it grew the metal in 13 of 15 that did (7 if every adsorbate crowds every other, and 4 in RPBE), though two of those were only a Cu precursor's own decomposition. The count stayed at 13 until more of nitrogen's steps were added, which made it 14, but that came after these results had been seen, so the gain is no test. It grew the metal in just 2 of 12 more that had been set aside as poorer tests. It grew a conducting nitride in 2 of 10 that did, and only from 450 °C. Of 28 that gave an oxide, another nitride or nothing, it wrongly grew the conductor in 11 (4 with that crowding), and nothing in 14. With O₂ or O₃ as the only co-reactant, all 12 processes of Co, Cu, Ni and W really gave oxides, but it gave the metal in 7. It was off by a mean 122 K (23% of the absolute temperature; +89 K with its sign) in 11 lowest reported temperatures of growth, most of all on the nitrides, against 79 K for guessing their median. In 11 temperatures of decomposition, many only bounds and none on Cu or Ni, it was off by 264 K (51%; +264 K), or 135 K (26%; +84 K) with graphite, against 66 K. Those figures count as 650 °C the 2 that didn't grow below that, and the 7 that didn't decompose (1 with graphite)."], "members": [{"member": "Ir(100)", "note": "None up to 923 K in RPBE. With shared crowding, none. At 375 °C rev-vdW-DF2 favours solid C after Ir(CH2CHCHCH2)Cp, by 1.11 eV an atom. The model keeps such atoms on top, for another dose to remove, so a real film may be less pure, or that solid. The precursor's carbon has no sink in the model's main runs, so any that stays shuts the face, and limits the growth by assumption. A lack of deposition by the precursor alone, or a window's upper end, is therefore no sign that it's stable. In the other limit, if its carbon can also become graphite with no barrier, which may be too easy, the precursor alone first goes on depositing at 225 °C in rev-vdW-DF2. Only bare C atoms and chains become graphite, so any other fragments can jam the face, and delay that by over 100 K. At 325 to 350 °C in rev-vdW-DF2; 350 °C in optB88-vdW the cycles don't settle, but swing, and their mean is given. Such swings need the model's uniform layer, and may not be real.", "rev-vdW-DF2": 623.0, "r²SCAN+rVV10": 648.0, "optB88-vdW": 623.0}, {"member": "Ir(111)", "note": "None up to 923 K in RPBE. With shared crowding, none. The cycles already deposit from 698 K in r²SCAN+rVV10 (solid C), and only the favouring of that solid keeps this from counting. How much of it would form wasn't calculated. At 450 °C rev-vdW-DF2 favours solid C after Ir(CH2CHCHCH2)Cp, by 1.03 eV an atom. The model keeps such atoms on top, for another dose to remove, so a real film may be less pure, or that solid. The precursor's carbon has no sink in the model's main runs, so any that stays shuts the face, and limits the growth by assumption. A lack of deposition by the precursor alone, or a window's upper end, is therefore no sign that it's stable. In the other limit, if its carbon can also become graphite with no barrier, which may be too easy, the precursor alone first goes on depositing at 475 °C in rev-vdW-DF2. Only bare C atoms and chains become graphite, so any other fragments can jam the face, and delay that by over 100 K.", "rev-vdW-DF2": 723.0, "r²SCAN+rVV10": 723.0, "optB88-vdW": 698.0}, {"member": "Ir(211)", "note": "With shared crowding, none. The cycles already deposit from 423 K in rev-vdW-DF2 (solid C), 448 K in r²SCAN+rVV10 (solid C), 423 K in optB88-vdW (solid C) and 573 K in RPBE (solid C), and only the favouring of that solid keeps this from counting. How much of it would form wasn't calculated. At 375 °C rev-vdW-DF2 favours solid C after Ir(CH2CHCHCH2)Cp, by 1.24 eV an atom. The model keeps such atoms on top, for another dose to remove, so a real film may be less pure, or that solid. In the model all sites are alike, and each fragment and top has the best place that was found, so on this face every site can act as the step's edge, and the terraces have no paths of their own. As the precursor lands, a ligand already lets go of much of its hold on the metal, so its binding includes that, and its first barriers aren't those of the whole molecule. Whether a search finds such a form is partly chance, and can make similar precursors' binding differ by over 2 eV. The precursor's carbon has no sink in the model's main runs, so any that stays shuts the face, and limits the growth by assumption. A lack of deposition by the precursor alone, or a window's upper end, is therefore no sign that it's stable. In the other limit, if its carbon can also become graphite with no barrier, which may be too easy, the precursor alone first goes on depositing at 375 °C in rev-vdW-DF2. Only bare C atoms and chains become graphite, so any other fragments can jam the face, and delay that by over 100 K. At 375 °C in r²SCAN+rVV10 the cycles don't settle, but swing, and their mean is given. Such swings need the model's uniform layer, and may not be real.", "rev-vdW-DF2": 623.0, "r²SCAN+rVV10": 673.0, "RPBE": 623.0}]}, {"quantity": "the lowest temperature at which the precursor by itself goes on depositing its metal, or a carbide, nitride, oxide or phosphide of it, in K", "methods_and_checks": ["Our own mean-field simulations of thermal ALD on one face of the film, every 25 °C from 50 to 650 °C, with rate constants from plane-wave DFT: rev-vdW-DF2's structures and vibrations, and each functional's single points. Doses are 10 Pa of the precursor for 2 s and 100 Pa of each co-reactant for 10 s. optB88-vdW is close kin to rev-vdW-DF2, and RPBE has no dispersion, which can give a molecule a false barrier to landing. The model has only the film's own surface and buries free carbon only where a quantity says so, so it can miss the decomposition that ends a real window. It assumes that by-products never return, so that an uphill cycle can run, that a dose of Si or B limits itself, and that just one layer of a compound film can react in a cycle, and mixes freely. It also assumes that H and a co-reactant's own species don't crowd the precursor's, though in DFT's layers they do. Many windows rest on that, so a note gives rev-vdW-DF2's value with shared crowding where it differs. Each cycle has its own list of steps, whose choice can change a carbon-bearing precursor's growth hundreds of times, and decide whether there is any. A full layer can jam, since a step's products need their whole size in it, which can give a false lack of growth. Growth can be very sensitive to those sizes: making one residue 7% smaller cut one cycle's a hundredfold, and giving fragments that differ only in H their own sizes, in place of one, moved some onsets by over 200 K, in several functionals alike. Growth counts as the film's where it's near its composition, the precursor doesn't go on depositing with its residues, and no one foreign solid stays favoured, with over one atom a nm² of its foreign elements on the face, through all the doses (in unlimited growth, the precursor's) of the last cycle, or of most of the last ones where they swing. One usually is after some dose, so a real film may be impure. Growth doesn't count as self-limited where a longer dose of the precursor, or of a co-reactant with Al or Zn, was found to raise the deposit steeply, to several layers. All four functionals put every checked deposition from a halide, a carbonyl or RuO4 too far uphill, by about half of its enthalpy's mean size, so a lack of growth, or etching, may be false even where they agree. This model missed our pass mark against published processes (70% of each outcome right, and temperatures within 50 K, better than guessing their median and 75% in order). So did an earlier version, whose cases guided its changes. It ran at its own doses, on flat faces, and is fitted to no case, but wasn't built blind to any. Growth counted, self-limited or not, at any temperature that the paper tried, unless one foreign solid stayed favoured. The figures are rev-vdW-DF2's. Its new cases are too few for a pass. Of 6 processes that grew the metal, it grew it in 3, but all of those are just old cases with one more dose. In 6 that grew an oxide or a nitride, it grew no metal, but nothing else either. For 7 precursors, its temperatures of decomposition were a mean 219 K from the published ones (42% of the absolute temperature; +162 K with its sign), or 120 K (23%; +40 K) if their carbon can become graphite, against 85 K for guessing their median. Many of the published ones are only upper bounds, and one is disputed. On the old cases, which are no test of the changes, it grew the metal in 19 of the 24 that did (RPBE in 4, and rev-vdW-DF2 in 2 if every adsorbate crowds every other), and wrongly in 3 of the 11 that didn't. It was off by 78 K (16%; +58 K) in 18 lowest reported temperatures of growth, against 47 K for guessing, and by 267 K (50%; +255 K) in 8 of decomposition, or 126 K (24%; +37 K) with graphite, against 86 K. Temperatures outside 50 to 650 °C count as those ends, and without graphite 9 of the 15 precursors didn't decompose below 650 °C. Most of the processes that grew the metal burn the ligands of Ru, Rh or Ir, and none confirms the model's growth from a chloride, or of a silicide or an aluminide. The model also missed our pass mark on published processes for Co, Cu, Ni, Pt, W and four nitrides, with no silicide or aluminide among them. They were listed beforehand, but the model was then changed after runs on closely related cycles, and a few weren't calculated. In rev-vdW-DF2 it grew the metal in 13 of 15 that did (7 if every adsorbate crowds every other, and 4 in RPBE), though two of those were only a Cu precursor's own decomposition. The count stayed at 13 until more of nitrogen's steps were added, which made it 14, but that came after these results had been seen, so the gain is no test. It grew the metal in just 2 of 12 more that had been set aside as poorer tests. It grew a conducting nitride in 2 of 10 that did, and only from 450 °C. Of 28 that gave an oxide, another nitride or nothing, it wrongly grew the conductor in 11 (4 with that crowding), and nothing in 14. With O₂ or O₃ as the only co-reactant, all 12 processes of Co, Cu, Ni and W really gave oxides, but it gave the metal in 7. It was off by a mean 122 K (23% of the absolute temperature; +89 K with its sign) in 11 lowest reported temperatures of growth, most of all on the nitrides, against 79 K for guessing their median. In 11 temperatures of decomposition, many only bounds and none on Cu or Ni, it was off by 264 K (51%; +264 K), or 135 K (26%; +84 K) with graphite, against 66 K. Those figures count as 650 °C the 2 that didn't grow below that, and the 7 that didn't decompose (1 with graphite)."], "members": [{"member": "Ir(100)", "note": "No temperature can be given in rev-vdW-DF2, r²SCAN+rVV10 and RPBE. With shared crowding, 798 K. The precursor's carbon has no sink in the model's main runs, so any that stays shuts the face, and limits the growth by assumption. A lack of deposition by the precursor alone, or a window's upper end, is therefore no sign that it's stable. In the other limit, if its carbon can also become graphite with no barrier, which may be too easy, the precursor alone first goes on depositing at 225 °C in rev-vdW-DF2. Only bare C atoms and chains become graphite, so any other fragments can jam the face, and delay that by over 100 K.", "optB88-vdW": 698.0}, {"member": "Ir(111)", "note": "No temperature can be given in RPBE. With shared crowding, 773 K. The precursor's carbon has no sink in the model's main runs, so any that stays shuts the face, and limits the growth by assumption. A lack of deposition by the precursor alone, or a window's upper end, is therefore no sign that it's stable. In the other limit, if its carbon can also become graphite with no barrier, which may be too easy, the precursor alone first goes on depositing at 475 °C in rev-vdW-DF2. Only bare C atoms and chains become graphite, so any other fragments can jam the face, and delay that by over 100 K.", "rev-vdW-DF2": 848.0, "r²SCAN+rVV10": 873.0, "optB88-vdW": 848.0}, {"member": "Ir(211)", "note": "No temperature can be given in r²SCAN+rVV10 and RPBE. With shared crowding, none. In the model all sites are alike, and each fragment and top has the best place that was found, so on this face every site can act as the step's edge, and the terraces have no paths of their own. As the precursor lands, a ligand already lets go of much of its hold on the metal, so its binding includes that, and its first barriers aren't those of the whole molecule. Whether a search finds such a form is partly chance, and can make similar precursors' binding differ by over 2 eV. The precursor's carbon has no sink in the model's main runs, so any that stays shuts the face, and limits the growth by assumption. A lack of deposition by the precursor alone, or a window's upper end, is therefore no sign that it's stable. In the other limit, if its carbon can also become graphite with no barrier, which may be too easy, the precursor alone first goes on depositing at 375 °C in rev-vdW-DF2. Only bare C atoms and chains become graphite, so any other fragments can jam the face, and delay that by over 100 K.", "rev-vdW-DF2": 898.0, "optB88-vdW": 848.0}], "agreement": {"margin": 25.0, "all methods": {"on_each_member's_sign": {"agree": 2, "disagree": 0}, "on_each_pair's_order": {"agree": 0, "disagree": 0, "too_close_to_tell": 1}}, "rev-vdW-DF2 against optB88-vdW": {"on_each_member's_sign": {"agree": 2, "disagree": 0}, "on_each_pair's_order": {"agree": 0, "disagree": 0, "too_close_to_tell": 1}, "mean_difference": 25.0, "mean_absolute_difference_as_percent_of_the_mean_size": 2.9, "mean_absolute_difference_in_changes_between_members_as_percent_of_their_mean_size": null}}}, {"quantity": "the lowest temperature at which one dose of the precursor by itself leaves a C atom a nm² in broken ligands, in K", "methods_and_checks": ["Our own mean-field simulations of thermal ALD on one face of the film, every 25 °C from 50 to 650 °C, with rate constants from plane-wave DFT: rev-vdW-DF2's structures and vibrations, and each functional's single points. Doses are 10 Pa of the precursor for 2 s and 100 Pa of each co-reactant for 10 s. optB88-vdW is close kin to rev-vdW-DF2, and RPBE has no dispersion, which can give a molecule a false barrier to landing. The model has only the film's own surface and buries free carbon only where a quantity says so, so it can miss the decomposition that ends a real window. It assumes that by-products never return, so that an uphill cycle can run, that a dose of Si or B limits itself, and that just one layer of a compound film can react in a cycle, and mixes freely. It also assumes that H and a co-reactant's own species don't crowd the precursor's, though in DFT's layers they do. Many windows rest on that, so a note gives rev-vdW-DF2's value with shared crowding where it differs. Each cycle has its own list of steps, whose choice can change a carbon-bearing precursor's growth hundreds of times, and decide whether there is any. A full layer can jam, since a step's products need their whole size in it, which can give a false lack of growth. Growth can be very sensitive to those sizes: making one residue 7% smaller cut one cycle's a hundredfold, and giving fragments that differ only in H their own sizes, in place of one, moved some onsets by over 200 K, in several functionals alike. Growth counts as the film's where it's near its composition, the precursor doesn't go on depositing with its residues, and no one foreign solid stays favoured, with over one atom a nm² of its foreign elements on the face, through all the doses (in unlimited growth, the precursor's) of the last cycle, or of most of the last ones where they swing. One usually is after some dose, so a real film may be impure. Growth doesn't count as self-limited where a longer dose of the precursor, or of a co-reactant with Al or Zn, was found to raise the deposit steeply, to several layers. All four functionals put every checked deposition from a halide, a carbonyl or RuO4 too far uphill, by about half of its enthalpy's mean size, so a lack of growth, or etching, may be false even where they agree. This model missed our pass mark against published processes (70% of each outcome right, and temperatures within 50 K, better than guessing their median and 75% in order). So did an earlier version, whose cases guided its changes. It ran at its own doses, on flat faces, and is fitted to no case, but wasn't built blind to any. Growth counted, self-limited or not, at any temperature that the paper tried, unless one foreign solid stayed favoured. The figures are rev-vdW-DF2's. Its new cases are too few for a pass. Of 6 processes that grew the metal, it grew it in 3, but all of those are just old cases with one more dose. In 6 that grew an oxide or a nitride, it grew no metal, but nothing else either. For 7 precursors, its temperatures of decomposition were a mean 219 K from the published ones (42% of the absolute temperature; +162 K with its sign), or 120 K (23%; +40 K) if their carbon can become graphite, against 85 K for guessing their median. Many of the published ones are only upper bounds, and one is disputed. On the old cases, which are no test of the changes, it grew the metal in 19 of the 24 that did (RPBE in 4, and rev-vdW-DF2 in 2 if every adsorbate crowds every other), and wrongly in 3 of the 11 that didn't. It was off by 78 K (16%; +58 K) in 18 lowest reported temperatures of growth, against 47 K for guessing, and by 267 K (50%; +255 K) in 8 of decomposition, or 126 K (24%; +37 K) with graphite, against 86 K. Temperatures outside 50 to 650 °C count as those ends, and without graphite 9 of the 15 precursors didn't decompose below 650 °C. Most of the processes that grew the metal burn the ligands of Ru, Rh or Ir, and none confirms the model's growth from a chloride, or of a silicide or an aluminide. The model also missed our pass mark on published processes for Co, Cu, Ni, Pt, W and four nitrides, with no silicide or aluminide among them. They were listed beforehand, but the model was then changed after runs on closely related cycles, and a few weren't calculated. In rev-vdW-DF2 it grew the metal in 13 of 15 that did (7 if every adsorbate crowds every other, and 4 in RPBE), though two of those were only a Cu precursor's own decomposition. The count stayed at 13 until more of nitrogen's steps were added, which made it 14, but that came after these results had been seen, so the gain is no test. It grew the metal in just 2 of 12 more that had been set aside as poorer tests. It grew a conducting nitride in 2 of 10 that did, and only from 450 °C. Of 28 that gave an oxide, another nitride or nothing, it wrongly grew the conductor in 11 (4 with that crowding), and nothing in 14. With O₂ or O₃ as the only co-reactant, all 12 processes of Co, Cu, Ni and W really gave oxides, but it gave the metal in 7. It was off by a mean 122 K (23% of the absolute temperature; +89 K with its sign) in 11 lowest reported temperatures of growth, most of all on the nitrides, against 79 K for guessing their median. In 11 temperatures of decomposition, many only bounds and none on Cu or Ni, it was off by 264 K (51%; +264 K), or 135 K (26%; +84 K) with graphite, against 66 K. Those figures count as 650 °C the 2 that didn't grow below that, and the 7 that didn't decompose (1 with graphite)."], "members": [{"member": "Ir(100)", "note": "None up to 923 K in RPBE. Perhaps lower in rev-vdW-DF2, r²SCAN+rVV10 and optB88-vdW. The precursor's carbon has no sink in the model's main runs, so any that stays shuts the face, and limits the growth by assumption. A lack of deposition by the precursor alone, or a window's upper end, is therefore no sign that it's stable. In the other limit, if its carbon can also become graphite with no barrier, which may be too easy, the precursor alone first goes on depositing at 225 °C in rev-vdW-DF2. Only bare C atoms and chains become graphite, so any other fragments can jam the face, and delay that by over 100 K.", "rev-vdW-DF2": 323.0, "r²SCAN+rVV10": 323.0, "optB88-vdW": 323.0}, {"member": "Ir(111)", "note": "None up to 923 K in RPBE. Perhaps lower in rev-vdW-DF2, r²SCAN+rVV10 and optB88-vdW. The precursor's carbon has no sink in the model's main runs, so any that stays shuts the face, and limits the growth by assumption. A lack of deposition by the precursor alone, or a window's upper end, is therefore no sign that it's stable. In the other limit, if its carbon can also become graphite with no barrier, which may be too easy, the precursor alone first goes on depositing at 475 °C in rev-vdW-DF2. Only bare C atoms and chains become graphite, so any other fragments can jam the face, and delay that by over 100 K.", "rev-vdW-DF2": 323.0, "r²SCAN+rVV10": 323.0, "optB88-vdW": 323.0}, {"member": "Ir(211)", "note": "Perhaps lower in rev-vdW-DF2, r²SCAN+rVV10, optB88-vdW and RPBE. In the model all sites are alike, and each fragment and top has the best place that was found, so on this face every site can act as the step's edge, and the terraces have no paths of their own. As the precursor lands, a ligand already lets go of much of its hold on the metal, so its binding includes that, and its first barriers aren't those of the whole molecule. Whether a search finds such a form is partly chance, and can make similar precursors' binding differ by over 2 eV. The precursor's carbon has no sink in the model's main runs, so any that stays shuts the face, and limits the growth by assumption. A lack of deposition by the precursor alone, or a window's upper end, is therefore no sign that it's stable. In the other limit, if its carbon can also become graphite with no barrier, which may be too easy, the precursor alone first goes on depositing at 375 °C in rev-vdW-DF2. Only bare C atoms and chains become graphite, so any other fragments can jam the face, and delay that by over 100 K.", "rev-vdW-DF2": 323.0, "r²SCAN+rVV10": 323.0, "optB88-vdW": 323.0, "RPBE": 323.0}], "agreement": {"margin": 25.0, "all methods but RPBE": {"on_each_member's_sign": {"agree": 3, "disagree": 0}, "on_each_pair's_order": {"agree": 0, "disagree": 0, "too_close_to_tell": 3}}, "all methods": {"on_each_member's_sign": {"agree": 3, "disagree": 0}, "on_each_pair's_order": {"agree": 0, "disagree": 0, "too_close_to_tell": 3}}, "r²SCAN+rVV10 against rev-vdW-DF2": {"on_each_member's_sign": {"agree": 3, "disagree": 0}, "on_each_pair's_order": {"agree": 0, "disagree": 0, "too_close_to_tell": 3}, "mean_difference": 0.0, "mean_absolute_difference_as_percent_of_the_mean_size": 0.0, "mean_absolute_difference_in_changes_between_members_as_percent_of_their_mean_size": null}, "optB88-vdW against rev-vdW-DF2": {"on_each_member's_sign": {"agree": 3, "disagree": 0}, "on_each_pair's_order": {"agree": 0, "disagree": 0, "too_close_to_tell": 3}, "mean_difference": 0.0, "mean_absolute_difference_as_percent_of_the_mean_size": 0.0, "mean_absolute_difference_in_changes_between_members_as_percent_of_their_mean_size": null}}}, {"quantity": "the lowest temperature at which the precursor by itself goes on depositing if its carbon can also become graphite with no barrier, in K", "methods_and_checks": ["Our own mean-field simulations of thermal ALD on one face of the film, every 25 °C from 50 to 650 °C, with rate constants from plane-wave DFT: rev-vdW-DF2's structures and vibrations, and each functional's single points. Doses are 10 Pa of the precursor for 2 s and 100 Pa of each co-reactant for 10 s. optB88-vdW is close kin to rev-vdW-DF2, and RPBE has no dispersion, which can give a molecule a false barrier to landing. The model has only the film's own surface and buries free carbon only where a quantity says so, so it can miss the decomposition that ends a real window. It assumes that by-products never return, so that an uphill cycle can run, that a dose of Si or B limits itself, and that just one layer of a compound film can react in a cycle, and mixes freely. It also assumes that H and a co-reactant's own species don't crowd the precursor's, though in DFT's layers they do. Many windows rest on that, so a note gives rev-vdW-DF2's value with shared crowding where it differs. Each cycle has its own list of steps, whose choice can change a carbon-bearing precursor's growth hundreds of times, and decide whether there is any. A full layer can jam, since a step's products need their whole size in it, which can give a false lack of growth. Growth can be very sensitive to those sizes: making one residue 7% smaller cut one cycle's a hundredfold, and giving fragments that differ only in H their own sizes, in place of one, moved some onsets by over 200 K, in several functionals alike. Growth counts as the film's where it's near its composition, the precursor doesn't go on depositing with its residues, and no one foreign solid stays favoured, with over one atom a nm² of its foreign elements on the face, through all the doses (in unlimited growth, the precursor's) of the last cycle, or of most of the last ones where they swing. One usually is after some dose, so a real film may be impure. Growth doesn't count as self-limited where a longer dose of the precursor, or of a co-reactant with Al or Zn, was found to raise the deposit steeply, to several layers. All four functionals put every checked deposition from a halide, a carbonyl or RuO4 too far uphill, by about half of its enthalpy's mean size, so a lack of growth, or etching, may be false even where they agree. This model missed our pass mark against published processes (70% of each outcome right, and temperatures within 50 K, better than guessing their median and 75% in order). So did an earlier version, whose cases guided its changes. It ran at its own doses, on flat faces, and is fitted to no case, but wasn't built blind to any. Growth counted, self-limited or not, at any temperature that the paper tried, unless one foreign solid stayed favoured. The figures are rev-vdW-DF2's. Its new cases are too few for a pass. Of 6 processes that grew the metal, it grew it in 3, but all of those are just old cases with one more dose. In 6 that grew an oxide or a nitride, it grew no metal, but nothing else either. For 7 precursors, its temperatures of decomposition were a mean 219 K from the published ones (42% of the absolute temperature; +162 K with its sign), or 120 K (23%; +40 K) if their carbon can become graphite, against 85 K for guessing their median. Many of the published ones are only upper bounds, and one is disputed. On the old cases, which are no test of the changes, it grew the metal in 19 of the 24 that did (RPBE in 4, and rev-vdW-DF2 in 2 if every adsorbate crowds every other), and wrongly in 3 of the 11 that didn't. It was off by 78 K (16%; +58 K) in 18 lowest reported temperatures of growth, against 47 K for guessing, and by 267 K (50%; +255 K) in 8 of decomposition, or 126 K (24%; +37 K) with graphite, against 86 K. Temperatures outside 50 to 650 °C count as those ends, and without graphite 9 of the 15 precursors didn't decompose below 650 °C. Most of the processes that grew the metal burn the ligands of Ru, Rh or Ir, and none confirms the model's growth from a chloride, or of a silicide or an aluminide. The model also missed our pass mark on published processes for Co, Cu, Ni, Pt, W and four nitrides, with no silicide or aluminide among them. They were listed beforehand, but the model was then changed after runs on closely related cycles, and a few weren't calculated. In rev-vdW-DF2 it grew the metal in 13 of 15 that did (7 if every adsorbate crowds every other, and 4 in RPBE), though two of those were only a Cu precursor's own decomposition. The count stayed at 13 until more of nitrogen's steps were added, which made it 14, but that came after these results had been seen, so the gain is no test. It grew the metal in just 2 of 12 more that had been set aside as poorer tests. It grew a conducting nitride in 2 of 10 that did, and only from 450 °C. Of 28 that gave an oxide, another nitride or nothing, it wrongly grew the conductor in 11 (4 with that crowding), and nothing in 14. With O₂ or O₃ as the only co-reactant, all 12 processes of Co, Cu, Ni and W really gave oxides, but it gave the metal in 7. It was off by a mean 122 K (23% of the absolute temperature; +89 K with its sign) in 11 lowest reported temperatures of growth, most of all on the nitrides, against 79 K for guessing their median. In 11 temperatures of decomposition, many only bounds and none on Cu or Ni, it was off by 264 K (51%; +264 K), or 135 K (26%; +84 K) with graphite, against 66 K. Those figures count as 650 °C the 2 that didn't grow below that, and the 7 that didn't decompose (1 with graphite)."], "members": [{"member": "Ir(100)", "note": "No temperature can be given in RPBE. With shared crowding, 523 K. The precursor's carbon has no sink in the model's main runs, so any that stays shuts the face, and limits the growth by assumption. A lack of deposition by the precursor alone, or a window's upper end, is therefore no sign that it's stable. In the other limit, if its carbon can also become graphite with no barrier, which may be too easy, the precursor alone first goes on depositing at 225 °C in rev-vdW-DF2. Only bare C atoms and chains become graphite, so any other fragments can jam the face, and delay that by over 100 K.", "rev-vdW-DF2": 498.0, "optB88-vdW": 523.0}, {"member": "Ir(111)", "note": "No temperature can be given in RPBE. With shared crowding, 723 K. The precursor's carbon has no sink in the model's main runs, so any that stays shuts the face, and limits the growth by assumption. A lack of deposition by the precursor alone, or a window's upper end, is therefore no sign that it's stable. In the other limit, if its carbon can also become graphite with no barrier, which may be too easy, the precursor alone first goes on depositing at 475 °C in rev-vdW-DF2. Only bare C atoms and chains become graphite, so any other fragments can jam the face, and delay that by over 100 K.", "rev-vdW-DF2": 748.0, "r²SCAN+rVV10": 773.0, "optB88-vdW": 748.0}, {"member": "Ir(211)", "note": "In the model all sites are alike, and each fragment and top has the best place that was found, so on this face every site can act as the step's edge, and the terraces have no paths of their own. As the precursor lands, a ligand already lets go of much of its hold on the metal, so its binding includes that, and its first barriers aren't those of the whole molecule. Whether a search finds such a form is partly chance, and can make similar precursors' binding differ by over 2 eV. The precursor's carbon has no sink in the model's main runs, so any that stays shuts the face, and limits the growth by assumption. A lack of deposition by the precursor alone, or a window's upper end, is therefore no sign that it's stable. In the other limit, if its carbon can also become graphite with no barrier, which may be too easy, the precursor alone first goes on depositing at 375 °C in rev-vdW-DF2. Only bare C atoms and chains become graphite, so any other fragments can jam the face, and delay that by over 100 K.", "rev-vdW-DF2": 648.0, "r²SCAN+rVV10": 673.0, "optB88-vdW": 623.0, "RPBE": 548.0}]}, {"quantity": "the width of the film's window of self-limited growth up to 400 °C, in K (25 for each temperature in it)", "methods_and_checks": ["Our own mean-field simulations of thermal ALD on one face of the film, every 25 °C from 50 to 650 °C, with rate constants from plane-wave DFT: rev-vdW-DF2's structures and vibrations, and each functional's single points. Doses are 10 Pa of the precursor for 2 s and 100 Pa of each co-reactant for 10 s. optB88-vdW is close kin to rev-vdW-DF2, and RPBE has no dispersion, which can give a molecule a false barrier to landing. The model has only the film's own surface and buries free carbon only where a quantity says so, so it can miss the decomposition that ends a real window. It assumes that by-products never return, so that an uphill cycle can run, that a dose of Si or B limits itself, and that just one layer of a compound film can react in a cycle, and mixes freely. It also assumes that H and a co-reactant's own species don't crowd the precursor's, though in DFT's layers they do. Many windows rest on that, so a note gives rev-vdW-DF2's value with shared crowding where it differs. Each cycle has its own list of steps, whose choice can change a carbon-bearing precursor's growth hundreds of times, and decide whether there is any. A full layer can jam, since a step's products need their whole size in it, which can give a false lack of growth. Growth can be very sensitive to those sizes: making one residue 7% smaller cut one cycle's a hundredfold, and giving fragments that differ only in H their own sizes, in place of one, moved some onsets by over 200 K, in several functionals alike. Growth counts as the film's where it's near its composition, the precursor doesn't go on depositing with its residues, and no one foreign solid stays favoured, with over one atom a nm² of its foreign elements on the face, through all the doses (in unlimited growth, the precursor's) of the last cycle, or of most of the last ones where they swing. One usually is after some dose, so a real film may be impure. Growth doesn't count as self-limited where a longer dose of the precursor, or of a co-reactant with Al or Zn, was found to raise the deposit steeply, to several layers. All four functionals put every checked deposition from a halide, a carbonyl or RuO4 too far uphill, by about half of its enthalpy's mean size, so a lack of growth, or etching, may be false even where they agree. This model missed our pass mark against published processes (70% of each outcome right, and temperatures within 50 K, better than guessing their median and 75% in order). So did an earlier version, whose cases guided its changes. It ran at its own doses, on flat faces, and is fitted to no case, but wasn't built blind to any. Growth counted, self-limited or not, at any temperature that the paper tried, unless one foreign solid stayed favoured. The figures are rev-vdW-DF2's. Its new cases are too few for a pass. Of 6 processes that grew the metal, it grew it in 3, but all of those are just old cases with one more dose. In 6 that grew an oxide or a nitride, it grew no metal, but nothing else either. For 7 precursors, its temperatures of decomposition were a mean 219 K from the published ones (42% of the absolute temperature; +162 K with its sign), or 120 K (23%; +40 K) if their carbon can become graphite, against 85 K for guessing their median. Many of the published ones are only upper bounds, and one is disputed. On the old cases, which are no test of the changes, it grew the metal in 19 of the 24 that did (RPBE in 4, and rev-vdW-DF2 in 2 if every adsorbate crowds every other), and wrongly in 3 of the 11 that didn't. It was off by 78 K (16%; +58 K) in 18 lowest reported temperatures of growth, against 47 K for guessing, and by 267 K (50%; +255 K) in 8 of decomposition, or 126 K (24%; +37 K) with graphite, against 86 K. Temperatures outside 50 to 650 °C count as those ends, and without graphite 9 of the 15 precursors didn't decompose below 650 °C. Most of the processes that grew the metal burn the ligands of Ru, Rh or Ir, and none confirms the model's growth from a chloride, or of a silicide or an aluminide. The model also missed our pass mark on published processes for Co, Cu, Ni, Pt, W and four nitrides, with no silicide or aluminide among them. They were listed beforehand, but the model was then changed after runs on closely related cycles, and a few weren't calculated. In rev-vdW-DF2 it grew the metal in 13 of 15 that did (7 if every adsorbate crowds every other, and 4 in RPBE), though two of those were only a Cu precursor's own decomposition. The count stayed at 13 until more of nitrogen's steps were added, which made it 14, but that came after these results had been seen, so the gain is no test. It grew the metal in just 2 of 12 more that had been set aside as poorer tests. It grew a conducting nitride in 2 of 10 that did, and only from 450 °C. Of 28 that gave an oxide, another nitride or nothing, it wrongly grew the conductor in 11 (4 with that crowding), and nothing in 14. With O₂ or O₃ as the only co-reactant, all 12 processes of Co, Cu, Ni and W really gave oxides, but it gave the metal in 7. It was off by a mean 122 K (23% of the absolute temperature; +89 K with its sign) in 11 lowest reported temperatures of growth, most of all on the nitrides, against 79 K for guessing their median. In 11 temperatures of decomposition, many only bounds and none on Cu or Ni, it was off by 264 K (51%; +264 K), or 135 K (26%; +84 K) with graphite, against 66 K. Those figures count as 650 °C the 2 that didn't grow below that, and the 7 that didn't decompose (1 with graphite)."], "members": [{"member": "Ir(100)", "note": "With shared crowding, 0 K. The precursor's own deposition leaves 0 K of rev-vdW-DF2's window if its carbon can also become graphite with no barrier. At 375 °C rev-vdW-DF2 favours solid C after Ir(CH2CHCHCH2)Cp, by 1.11 eV an atom. The model keeps such atoms on top, for another dose to remove, so a real film may be less pure, or that solid. The precursor's carbon has no sink in the model's main runs, so any that stays shuts the face, and limits the growth by assumption. A lack of deposition by the precursor alone, or a window's upper end, is therefore no sign that it's stable. In the other limit, if its carbon can also become graphite with no barrier, which may be too easy, the precursor alone first goes on depositing at 225 °C in rev-vdW-DF2. Only bare C atoms and chains become graphite, so any other fragments can jam the face, and delay that by over 100 K. At 325 to 350 °C in rev-vdW-DF2; 350 °C in optB88-vdW the cycles don't settle, but swing, and their mean is given. Such swings need the model's uniform layer, and may not be real.", "rev-vdW-DF2": 75.0, "r²SCAN+rVV10": 50.0, "optB88-vdW": 75.0, "RPBE": 0.0}, {"member": "Ir(111)", "note": "The precursor's carbon has no sink in the model's main runs, so any that stays shuts the face, and limits the growth by assumption. A lack of deposition by the precursor alone, or a window's upper end, is therefore no sign that it's stable. In the other limit, if its carbon can also become graphite with no barrier, which may be too easy, the precursor alone first goes on depositing at 475 °C in rev-vdW-DF2. Only bare C atoms and chains become graphite, so any other fragments can jam the face, and delay that by over 100 K.", "rev-vdW-DF2": 0.0, "r²SCAN+rVV10": 0.0, "optB88-vdW": 0.0, "RPBE": 0.0}, {"member": "Ir(211)", "note": "With shared crowding, 0 K. The precursor's own deposition leaves 25 K of rev-vdW-DF2's window if its carbon can also become graphite with no barrier. At 375 °C rev-vdW-DF2 favours solid C after Ir(CH2CHCHCH2)Cp, by 1.24 eV an atom. The model keeps such atoms on top, for another dose to remove, so a real film may be less pure, or that solid. In the model all sites are alike, and each fragment and top has the best place that was found, so on this face every site can act as the step's edge, and the terraces have no paths of their own. As the precursor lands, a ligand already lets go of much of its hold on the metal, so its binding includes that, and its first barriers aren't those of the whole molecule. Whether a search finds such a form is partly chance, and can make similar precursors' binding differ by over 2 eV. The precursor's carbon has no sink in the model's main runs, so any that stays shuts the face, and limits the growth by assumption. A lack of deposition by the precursor alone, or a window's upper end, is therefore no sign that it's stable. In the other limit, if its carbon can also become graphite with no barrier, which may be too easy, the precursor alone first goes on depositing at 375 °C in rev-vdW-DF2. Only bare C atoms and chains become graphite, so any other fragments can jam the face, and delay that by over 100 K. At 375 °C in r²SCAN+rVV10 the cycles don't settle, but swing, and their mean is given. Such swings need the model's uniform layer, and may not be real.", "rev-vdW-DF2": 75.0, "r²SCAN+rVV10": 25.0, "optB88-vdW": 100.0, "RPBE": 75.0}], "agreement": {"margin": 25.0, "all methods but RPBE": {"on_each_member's_sign": {"agree": 1, "disagree": 0, "too_close_to_tell": 2}, "on_each_pair's_order": {"agree": 1, "disagree": 0, "too_close_to_tell": 2}}, "all methods": {"on_each_member's_sign": {"agree": 0, "disagree": 0, "too_close_to_tell": 3}, "on_each_pair's_order": {"agree": 0, "disagree": 0, "too_close_to_tell": 3}}, "r²SCAN+rVV10 against rev-vdW-DF2": {"on_each_member's_sign": {"agree": 1, "disagree": 0, "too_close_to_tell": 2}, "on_each_pair's_order": {"agree": 1, "disagree": 0, "too_close_to_tell": 2}, "mean_difference": -25.0, "mean_absolute_difference_as_percent_of_the_mean_size": 50.0, "mean_absolute_difference_in_changes_between_members_as_percent_of_their_mean_size": 66.7}, "optB88-vdW against rev-vdW-DF2": {"on_each_member's_sign": {"agree": 2, "disagree": 0, "too_close_to_tell": 1}, "on_each_pair's_order": {"agree": 2, "disagree": 0, "too_close_to_tell": 1}, "mean_difference": 8.33, "mean_absolute_difference_as_percent_of_the_mean_size": 16.7, "mean_absolute_difference_in_changes_between_members_as_percent_of_their_mean_size": 33.3}, "RPBE against rev-vdW-DF2": {"on_each_member's_sign": {"agree": 1, "disagree": 0, "too_close_to_tell": 2}, "on_each_pair's_order": {"agree": 1, "disagree": 0, "too_close_to_tell": 2}, "mean_difference": -25.0, "mean_absolute_difference_as_percent_of_the_mean_size": 50.0, "mean_absolute_difference_in_changes_between_members_as_percent_of_their_mean_size": 100.0}}}]}